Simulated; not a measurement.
{"formula": "Sc4SeS3", "space_group": "P6_3/mmc", "property": "Bader charges", "method": {"name": "r²SCAN, with Bader's analysis of the density", "program": "our DFT code", "known_error": "In our tests on over 100 crystals, our DFT code's and VASP's mean charges of an element differed by 0.01 e in the median, and by about 0.3 e at most, in perchlorates, where our DFT code's match a calculation with all the electrons."}, "notes": ["Sites are numbered by element in the order of the structure's list, and are given only where an element's atoms differ by 0.05 e or more.", "A Bader charge is not an oxidation state: in a salt it's usually smaller, and in an alloy it also counts how the atoms share the space.", "Our own script averages the atoms' charges, and gives any maximum of the density on a bond between two like atoms of a non-metal or metalloid to those atoms.", "Electrons between the atoms, as in an electride, count as an atom's unless the density has a maximum there."], "caution": "The crystal's structure or ground state is in some doubt; see the notes after the results.", "structure": {"cell": {"a": 3.701, "c": 24.694}, "sites": [["Sc", "4e", 0, 0, 0.1785], ["Sc", "4f", "1/3", "2/3", 0.0642], ["Se", "2c", "1/3", "2/3", 0.25], ["S", "2a", 0, 0, 0], ["S", "4f", "1/3", "2/3", 0.6216]], "relaxed_in": "r²SCAN", "starting_structure": "a guess, made by putting other elements into another crystal's structure, and relaxing or resizing it with learned potentials"}, "values": {"mean_charges_e": {"Sc": 1.61, "Se": -1.44, "S": -1.66}, "charges_of_unlike_sites_e": {"S1": -1.55, "S2": -1.72}, "mean_basin_volumes_Å3": {"Sc": 10.9, "Se": 28.5, "S": 24.8}}, "ground_state": {"method": "r²SCAN", "program": "our DFT code", "energy_above_hull_meV_per_atom": 12, "magnetic_order": "none"}, "notes_on_the_results": {"notes": ["The remaining notes are on the crystal's structure and ground state.", "Learned potentials relaxed some other structures of this formula and put them higher, and DFT didn't calculate them, so one may still be lower."]}, "run_times": {"this_property": ["Our DFT code, r²SCAN single point with Bader charges (16 atoms, 338 k-points): 32 s on 4 vCPUs (AMD EPYC)."]}}